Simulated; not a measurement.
{"formula": "ZrSn3F10", "space_group": "Cmcm", "property": "orbital make-up of the electronic states", "method": {"name": "r²SCAN, with Löwdin's projections of the states", "program": "our DFT code", "known_error": "In our tests on 61 crystals, our DFT code and VASP agreed within 0.05 eV on a centre and 1 point on a share nine times in ten, but another choice of orbitals often changes a share by 10 to 60% of itself, and typically moves a centre by 0.1 eV, or by 0.3 for an early metal's d and 0.7 for a metal's p."}, "notes": ["Our DFT code projects the states on free atoms' orbitals, made orthogonal by Löwdin's method, and our own script averages over energy, so counts and shares are approximate.", "A shell's centre is the mean energy of the middle 80% of its filled states, over all its element's atoms, and its marks are the means around their 10% and 90% points. Its count includes its share of the bonds, so a formally empty shell has one too.", "What a shell has below the lowest energy that is counted, as in the 2s bands of N, O and F, is left out, so its count can be short.", "Energies are from the valence-band top, and states are counted down to −12 eV, or −17 for Sn 5s. A shell may have gaps between its marks, so its centre is a mean and needn't be a level. Weight in a distant band can pull a mark far out, and the centre too.", "The shares of the highest filled and the lowest empty state are means over any states that are degenerate with them. Those within 0.3 eV can differ, since a flatter band nearby can outweigh that state.", "The rest of the states lies in shells that aren't named, such as most elements' outer s, or in no orbital, as between the atoms. Most metals' empty p shells aren't projected on, so their neighbours' counts and shares take in part of that weight.", "These states are calculated without spin–orbit coupling, which would split Sn 5p.", "The remaining notes are on the crystal's structure and ground state.", "The gap of a halide in r²SCAN is typically 25 to 35% too narrow, by our tests."], "structure": {"cell": {"a": 11.414, "b": 12.506, "c": 5.846}, "sites": [["Zr", "4c", 0, 0.1822, 0.25], ["Sn", "4c", 0, 0.6359, 0.25], ["Sn", "8g", 0.2173, 0.9127, 0.25], ["F", "8e", 0.3292, 0, 0], ["F", "8f", 0, 0.1008, 0.5426], ["F", "8g", 0.1582, 0.0861, 0.25], ["F", "16h", 0.109, 0.2804, 0.0284]], "relaxed_in": "r²SCAN", "starting_structure": "a guess, made by putting other elements into another crystal's structure, and relaxing or resizing it with learned potentials"}, "values": {"filled_shells": {"Zr 4d": {"electrons_per_atom": 1.5, "centre_eV": -4.71, "lower_mark_eV": -5.6, "upper_mark_eV": -3.1}, "Sn 5s": {"electrons_per_atom": 1.8, "centre_eV": -2.94, "lower_mark_eV": -6.7, "upper_mark_eV": -0.2}, "Sn 5p": {"electrons_per_atom": 0.7, "centre_eV": -3.75, "lower_mark_eV": -5.3, "upper_mark_eV": -0.4}, "F 2p": {"electrons_per_atom": 5.6, "centre_eV": -3.62, "lower_mark_eV": -5.4, "upper_mark_eV": -2.0}}, "shares_within_0.3_eV_of_the_valence_band_top_percent": {"Sn 5s": 51, "F 2p": 40, "Sn 5p": 8, "the rest": 1}, "shares_within_0.3_eV_of_the_conduction_band_bottom_percent": {"Sn 5p": 58, "Zr 4d": 24, "F 2p": 6, "Sn 5s": 3, "the rest": 8}, "shares_of_the_highest_filled_state_percent": {"Sn 5s": 52, "F 2p": 38, "Sn 5p": 9, "the rest": 1}, "shares_of_the_lowest_empty_state_percent": {"Sn 5p": 62, "Zr 4d": 21, "F 2p": 5, "Sn 5s": 4, "the rest": 8}}, "ground_state": {"method": "r²SCAN", "program": "our DFT code", "energy_above_hull_meV_per_atom": 68, "magnetic_order": "none"}, "run_times": {"this_property": ["Our DFT code, r²SCAN single point with density of states (28 atoms, 45 k-points, 490-point k-mesh for the density of states): 50 s on 16 vCPUs (AMD EPYC)."]}}